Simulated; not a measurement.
{"reaction": "RuCl4 + (CH3)3CNH2 → Ru((CH3)3CNH)Cl3 + HCl", "what": "Protolysis in the gas: the (CH3)3CNH of (CH3)3CNH2 takes the place of Cl on Ru, and that leaves with its H.", "about": "One reaction of two uncharged molecules in the gas. The first is a precursor for atomic layer or chemical vapour deposition, a fragment of one or the product of its earlier exchanges, and the other a co-reactant, etchant, by-product or radical that it may meet. Such reactions run where doses overlap, and are only analogues of those on a surface. The reaction was listed by rule, so the same pair may react faster in another way, and its molecules may never have been made. Each is taken as a monomer, though some, such as BH3 and many of Al's, dimerise. Formulas show which atoms are joined, and no multiple bonds.", "method": {"program": "PySCF 2.15.1, in Gaussian basis sets with density fitting. Elements beyond Kr have scalar-relativistic core potentials, and lighter ones no relativity.", "search": "The learned potential OrbMol-v2 searched each molecule's shapes, conformers and spins. It sought the path from random guesses with the bonds half made, and by drawing the free molecules together, and followed each saddle down on both sides. Isomers of one complex are taken to interconvert freely.", "structures": "The lowest few forms of each molecule and the lowest path's saddles were relaxed in ωB97X-D3(BJ), in def2-TZVP with def2-SVP on C and H. So were that path's intermediates, and the reactants' complex and the deepest one where the potential binds them by over 34 kJ/mol, in one whole spin. That functional also gave the harmonic vibrations (by finite differences), the dipoles, the Mayer bond orders and the Hirshfeld charges, whose free atoms are spherical, spin-restricted Hartree–Fock ones.", "energies": "Single points on those structures in def2-TZVPD, with no counterpoise correction. ωB97M-V is the main method, and each molecule has the spin that is lowest in it. Open shells are unrestricted, and so is a singlet saddle, pair's complex or molecule with a partly filled d shell, where ωB97X-D3(BJ) finds that lower. Those states were tested for stability only in that functional, from which the others start. The d⁰ molecules of Cr, Ru and Os were tested too, unless a doubt says otherwise, but are taken as open shells only where all four functionals prefer that by 8 kJ/mol or more, since exact exchange favours it. Other singlet molecules are restricted and untested. r²SCAN has no exact exchange, and usually puts barriers too low. Spin–orbit coupling is left out, but for the levels of free O, OH and halogen atoms, which are from separate first-order PBE0 runs in our DFT code.", "CCSD(T)": "On restricted Hartree–Fock orbitals with a frozen core, in def2-TZVPP, plus MP2's change on going to def2-QZVPP. It isn't extrapolated to a complete basis. Transition metals' outer s and p shells, and the d shells of Ga to Br and In to I, are correlated in these valence bases with no counterpoise correction, which overbinds their saddles and complexes (by up to 26 kJ/mol, or 39%, in a few tests in MP2).", "thermal_terms": "Ideal gases at 1 bar, of rigid rotors with unscaled harmonic vibrations, each in one conformer. The entropy of modes under about 100 cm⁻¹ is damped by Grimme's formula. All the methods share these terms.", "rates": "Transition-state theory from the free reactants over each saddle, with Eckart's tunnelling. That is in series with their meeting, as hard spheres 5 Å across, and with the products' parting, by detailed balance with such a meeting (or for a single product, with its falling apart at kT/h). They're forward rates, in the limit of high pressure, with any complex in a steady state. An error of 10 kJ/mol changes one eightfold at 300 °C. The shared entropies' error can be tenfold too, and isn't in the spread."}, "known_errors": ["Against measurements on small molecules, ωB97M-V missed three of our five marks. Its reaction enthalpies are off by 7 kJ/mol on average (8%) in 27 cases with no transition metal, which passed, and by 20 (24%) in 14 with one, which missed. Its 16 rates of abstraction are off threefold on average, which passed. Its 12 other rates are off twentyfold, and their changes between like cases by 106%, which missed. The worst are its only two of transition metals: Ti(NMe2)4 with NH3 is ten million times too slow, for no known reason, and Fe(CO)4 with H2, which changes spin, 20,000 times too fast. Its 20 activation energies are off by 7 kJ/mol (42%), which missed. In that order CCSD(T), which lacks that Ti case, is off by 6%, 16%, elevenfold, eightfold and 21%. Four more cases have no calculated rate. Nearly all the rates are of silanes and germanes, and none is of Mo, W, Ru, Rh or Ir, nor of an exchange between centres, a silylation, an addition to an oxo or a transfer of O.", "In 47 random cases with a rate, most of them small, a separate search from other random starts gave one over ten times higher in 1 (2%), by 300,000 times, and over ten times lower in 2.", "DFT refines only the potential's lowest saddle for a stage, unless that fails. "], "molecules": {"RuCl4": {"spin": "singlet", "other_spins_over_it_kJ_mol": {"quintet": {"ωB97M-V": 25.2, "PW6B95-D3(BJ)": 20.9, "PBE0-D3(BJ)": 6.1, "r²SCAN-D4": -11.8}, "triplet": {"ωB97M-V": 33.0, "PW6B95-D3(BJ)": 28.4, "PBE0-D3(BJ)": 22.0, "r²SCAN-D4": 18.0}}, "reacting_bonds": ["Ru–Cl 2.16 Å, order 1.10"], "charges_e": ["Ru +0.51"], "dipole_D": 0.01, "symmetry_number": 12}, "(CH3)3CNH2": {"spin": "singlet", "reacting_bonds": ["H–N 1.02 Å, order 0.99"], "dipole_D": 1.29, "symmetry_number": 1}, "Ru((CH3)3CNH)Cl3": {"spin": "singlet", "other_spins_over_it_kJ_mol": {"triplet": {"ωB97M-V": 36.2, "PW6B95-D3(BJ)": 29.5, "PBE0-D3(BJ)": 25.2, "r²SCAN-D4": 18.1}}, "reacting_bonds": ["Ru–N 1.77 Å, order 1.36"], "charges_e": ["Ru +0.50"], "dipole_D": 6.92, "symmetry_number": 1}, "HCl": {"spin": "singlet", "reacting_bonds": ["H–Cl 1.28 Å, order 0.99"], "dipole_D": 1.26, "symmetry_number": 1}}, "reaction_enthalpy_at_298_K_kJ_mol": {"ωB97M-V": -48.8, "PW6B95-D3(BJ)": -41.2, "PBE0-D3(BJ)": -45.2, "r²SCAN-D4": -38.8, "CCSD(T)": -63.4, "range": "24.6 kJ/mol, 52% of their mean size", "signs": "agree"}, "of_which_zero_point_kJ_mol": -10.4, "reaction_entropy_at_298_K_J_mol_K": -17.7, "ωB97M-V_reaction_free_energy_at_1_bar_kJ_mol": {"100 °C": -41.9, "200 °C": -39.9, "300 °C": -38.0, "400 °C": -36.2}, "paths": [{"whole_spin": "singlet", "tries": 176, "path": "The lowest found. A lower one may exist.", "stages": [{"imaginary_mode_cm-1": "417i", "enthalpy_over_the_free_reactants_at_298_K_kJ_mol": {"ωB97M-V": 22.4, "PW6B95-D3(BJ)": 24.3, "PBE0-D3(BJ)": 19.9, "r²SCAN-D4": 20.3, "range": "4.4 kJ/mol, 20% of their mean size", "signs": "agree"}, "of_which_zero_point_kJ_mol": -5.6, "entropy_at_298_K_J_mol_K": -180.4, "parting": ["Ru–Cl 2.59 Å, order 0.46", "H–N 1.68 Å, order 0.10"], "forming": ["Ru–N 1.93 Å, order 0.95", "H–Cl 1.36 Å, order 0.79"], "charge_on_the_first_reactants_atoms_e": -0.11, "structure_Å": "Ru 0.00 0.00 0.00; Cl -1.04 0.53 -1.90; Cl -1.23 1.26 1.28; Cl -0.33 -2.15 -0.10; Cl 1.57 -0.64 1.95; C 2.31 2.42 1.14; H 3.06 1.80 1.66; H 1.35 2.31 1.66; H 2.62 3.47 1.22; C 2.20 2.05 -0.34; C 3.60 2.10 -0.99; H 3.54 1.86 -2.06; H 4.02 3.11 -0.89; H 4.28 1.38 -0.50; C 1.26 3.03 -1.06; H 1.14 2.76 -2.12; H 1.67 4.05 -1.01; H 0.27 3.04 -0.59; N 1.74 0.63 -0.54; H 2.20 -0.24 0.82; H 1.75 0.49 -1.55"}], "lowest_complexes_found": [{"what": "the reactants' complex", "enthalpy_over_the_free_reactants_at_298_K_kJ_mol": {"ωB97M-V": -104.7, "PW6B95-D3(BJ)": -105.4, "PBE0-D3(BJ)": -114.3, "r²SCAN-D4": -110.9, "range": "9.6 kJ/mol, 9% of their mean size", "signs": "agree"}, "entropy_at_298_K_J_mol_K": -170.9, "parting": ["Ru–Cl 2.23 Å, order 1.01", "H–N 1.02 Å, order 0.94"], "forming": ["Ru–N 2.16 Å, order 0.49", "H–Cl 2.65 Å, order 0.00"], "charge_on_the_first_reactants_atoms_e": -0.23, "spin_on_them": -0.01}]}], "rates": {"°C": [100, 200, 300, 400], "log10_rate_constant_cm3_per_molecule_and_s": {"ωB97M-V": [-18.9, -18.1, -17.5, -17.1], "PW6B95-D3(BJ)": [-19.2, -18.3, -17.7, -17.2], "PBE0-D3(BJ)": [-18.6, -17.8, -17.3, -16.9], "r²SCAN-D4": [-18.7, -17.9, -17.3, -16.9], "range": [0.6, 0.5, 0.4, 0.3]}, "ωB97M-V_log10_chance_per_collision": [-9.4, -8.6, -8.1, -7.7], "ωB97M-V_limited_at_300_°C_by": "a saddle", "ωB97M-V_tunnelling_factor_at_the_highest_saddle": [1.1, 1.1, 1.1, 1.0]}, "doubts": ["Some of these results are doubtful; see the notes after them."], "notes_on_the_results": {"doubts": ["RuCl4 is lower as a quintet in r²SCAN-D4 (12 kJ/mol), but every method's values are for the singlet.", "A complex mixes spins (⟨S²⟩ is 0.75 in ωB97M-V, for 0), so one determinant describes it poorly, and nothing was projected out."]}, "run_times": ["search over shapes, conformers and spins, with the learned potential OrbMol-v2, 4 runs (2 to 19 atoms): 10 to 83 s each on 4 vCPUs (AMD EPYC, Intel Xeon).", "ωB97X-D3(BJ) relaxations and vibrations, and single points in four functionals, in PySCF (5 atoms): 3,400 s on 16 vCPUs (AMD EPYC).", "ωB97X-D3(BJ) relaxations and vibrations, and single points in four functionals, in PySCF, 2 runs (2 to 16 atoms): 8 to 340 s each on 4 vCPUs (AMD EPYC).", "ωB97X-D3(BJ) relaxations and vibrations, and single points in four functionals, in PySCF (19 atoms): 8,114 s on 8 vCPUs (AMD EPYC).", "search for a reaction's path, with the learned potential OrbMol-v2, 2 runs (21 atoms): 578 to 649 s each on 16 vCPUs (AMD EPYC).", "ωB97X-D3(BJ) saddle search and vibrations, and single points in four functionals, in PySCF (21 atoms): 3,026 s on 16 vCPUs (Intel Xeon).", "ωB97X-D3(BJ) relaxation of a complex, its vibrations, and single points in four functionals, in PySCF (21 atoms): 9,145 s on 16 vCPUs (Intel Xeon).", "CCSD(T) in a triple-zeta basis, and MP2 in that and a quadruple-zeta one, in PySCF (5 atoms): 392 s on 8 vCPUs (AMD EPYC).", "CCSD(T) in a triple-zeta basis, and MP2 in that and a quadruple-zeta one, in PySCF (16 atoms): 439 s on 16 vCPUs (AMD EPYC).", "CCSD(T) in a triple-zeta basis, and MP2 in that and a quadruple-zeta one, in PySCF (19 atoms): 5,487 s on 32 vCPUs (AMD EPYC).", "CCSD(T) in a triple-zeta basis, and MP2 in that and a quadruple-zeta one, in PySCF (2 atoms): 4 s on 4 vCPUs (AMD EPYC)."]}